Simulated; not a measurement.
{"series": "Core-level shifts of the host's atoms around a guest on a site of O next to Ge on a site of La in hexagonal La₂O₃", "what_changes": "the guest and the charge, and with them at times the shape or the kind of site", "about": "These values are gathered from the members' own records, and the series may have further members that aren't given here. A pair of members is compared in the methods that have both. The methods disagree on it if two put it in opposite orders, each by more than any stated margin, and it's otherwise too close to tell if one is within that margin. Signs are counted likewise. A percentage is null where the mean size is within the margin. Agreement between methods doesn't show that they're right.", "quantities": [{"quantity": "the O 1s shift of any O that is bonded to H, or else of the defect's own O, or else of the one whose bonds it changes most, or if our count of bonds finds none, of the one within 5.5 Å that has the largest initial-state shift, against its own site in the perfect crystal (or, if it's on none, the mean of the sites), in eV", "methods_and_checks": ["Each is a ΔSCF shift in VASP, with a whole core hole, on r²SCAN's structure in a cell of 120 sites, and is positive for a higher binding energy. A small v is a vacancy. This method missed its lab check: r²SCAN's shifts of hosts' atoms were a mean 56% off those measured for the same bonds at surfaces, at interfaces and in films, mostly too large at charged defects and too small at neutral ones, and its shifts of guests were 89% off. That of Si–H in silicon had the wrong sign, and no metal's line was checked."], "members": [{"member": "F_O–Ge_La(+2)", "note": "The O is on or near a site of its own, 1.8 Å from the nearest part of the defect, and has 1 Ge at 1.78 Å and 3 La at 2.59 to 2.87 Å. The site of O that holds F is of kind 1 of 2, which has 6 La at 2.73 Å in the perfect crystal.", "r²SCAN": 1.41, "HSE06": 1.45, "PBEsol": 1.28}, {"member": "F_O–Ge_La(0)", "note": "The O is on or near a site of its own, 2.1 Å from the nearest part of the defect, and has 1 Ge at 2.06 Å and 5 La at 2.63 to 2.90 Å. The site of O that holds F is of kind 2 of 2, which has 4 La at 2.37 to 2.45 Å in the perfect crystal.", "r²SCAN": 0.62, "HSE06": 0.62, "PBEsol": 0.57}], "agreement": {"margin": 0.1, "all methods": {"on_each_member's_sign": {"agree": 2, "disagree": 0}, "on_each_pair's_order": {"agree": 1, "disagree": 0}}, "HSE06 against r²SCAN": {"on_each_member's_sign": {"agree": 2, "disagree": 0}, "on_each_pair's_order": {"agree": 1, "disagree": 0}, "mean_difference": 0.02, "mean_absolute_difference_as_percent_of_the_mean_size": 2.0, "mean_absolute_difference_in_changes_between_members_as_percent_of_their_mean_size": 5.1}, "PBEsol against r²SCAN": {"on_each_member's_sign": {"agree": 2, "disagree": 0}, "on_each_pair's_order": {"agree": 1, "disagree": 0}, "mean_difference": -0.09, "mean_absolute_difference_as_percent_of_the_mean_size": 8.9, "mean_absolute_difference_in_changes_between_members_as_percent_of_their_mean_size": 10.1}}}]}